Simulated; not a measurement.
{"formula": "FrGaSeS", "space_group": "P-1", "property": "effective masses", "method": {"name": "r²SCAN+rVV10 without spin–orbit coupling or phonons, as the bare bands' conductivity masses, averaged over each edge's carriers at 300 K", "program": "The DFT code and BoltzTraP2 26.3.1", "known_error": "In our tests against HSE06 with spin–orbit coupling, r²SCAN's mean masses were 8% off for the electrons of 12 semiconductors and 13% off for the holes of nine, which were mostly too light."}, "notes": ["A carrier's mass is the harmonic mean over directions.", "The distance to the next band is the least at one k-point, among the states within 0.1 eV of the edge.", "Spin–orbit coupling on its heavy atoms can change the masses markedly.", "Coordinates of k are in the reciprocal axes of the conventional cell.", "The remaining notes are on the crystal's structure and ground state.", "Nearly all the compounds of Fr from which the hull is built are copies of like elements' compounds, so a missing competing phase is likelier than usual.", "The gap in r²SCAN+rVV10 is typically 20 to 30% too narrow, by our tests."], "caution": "Some of these results are doubtful; see the notes after them.", "values": {"electron_mass_mₑ": 0.63, "electron_masses_by_direction_mₑ": {"at 10° from a": 0.37, "at 16° from [011]": 0.61, "at 7° from [01−1]": 2.6}, "electron_density_of_states_mass_mₑ": 1.6, "effective_density_of_conduction_states_at_300_K_per_cm3": 5.3e+19, "conduction_bottom_at": "near k = (0.36, −0.09, 0.39)", "distance_to_the_next_conduction_band_eV": 0.31, "hole_mass_mₑ": 1.9, "hole_masses_by_direction_mₑ": {"at 8° from b": 0.99, "at 11° from a": 2.7, "at 7° from the normal to the ab plane": 5.1}, "hole_density_of_states_mass_mₑ": 3.7, "effective_density_of_valence_states_at_300_K_per_cm3": 1.8e+20, "valence_top_at": "near k = (0.01, −0.09, 0.03)", "distance_to_the_next_valence_band_eV": 0.01}, "structure": {"cell": {"a": 6.047, "b": 7.338, "c": 7.382, "alpha": 118.55, "beta": 105.81, "gamma": 98.01}, "sites": [["Fr", "2i", 0.2294, 0.1638, 0.371], ["Ga", "2i", 0.2447, 0.5011, 0.9971], ["Se", "2i", 0.4329, 0.2216, 0.9502], ["S", "2i", 0.1176, 0.6095, 0.2873]], "relaxed_in": "r²SCAN+rVV10", "starting_structure": "a guess, made by putting other elements into another crystal's structure, with its cell estimated from like compounds, by learned potentials and a fit to DFT's volumes"}, "ground_state": {"method": "r²SCAN+rVV10", "program": "dft", "energy_above_hull_meV_per_atom": 0, "magnetic_order": "none"}, "notes_on_the_results": {"notes": ["HSE06 puts the conduction bottom at Γ, so the electrons' masses may differ from these.", "HSE06 puts the valence top at Γ, so the holes' masses may differ from these."]}, "run_times": {"this_property": ["r²SCAN+rVV10 single point with band energies, 5 runs (8 atoms, 36 k-points): from 20 s (bands at 259 k-points) to 42 s (bands at 320 k-points) on 16 vCPUs (Intel Xeon), summing to 2.1 min.", "r²SCAN+rVV10 single point with band energies (8 atoms, 36 k-points, bands at 2 k-points): 49 s on 4 vCPUs (Intel Xeon).", "BoltzTraP2, band interpolation and Boltzmann transport (8 atoms, 5 bands, 607 irreducible k-points): 8 s on 4 vCPUs (Intel Xeon).", "Together these used 38 vCPU-minutes."]}}